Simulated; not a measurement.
{"formula": "Sr3MnN4", "space_group": "P1", "property": "a calculation that gave no result", "of": {"calculation": "the dielectric response"}, "method": {"name": "the dielectric response, for the crystal as relaxed in r²SCAN", "program": "dft"}, "notes": ["Perturbation theory here doesn't take r²SCAN with spin. So this calculation moves atoms for the vibrations and the Born charges, and takes the electronic permittivity from HSE06, or failing that from PBEsol. It also repeats the whole in PBEsol, for comparison. But where the gap on the k-mesh is under 0.3 eV, it first relaxes the crystal again, with a U or in PBEsol, and in PBEsol perturbation theory gives everything.", "The remaining notes are on the crystal's structure and ground state.", "r²SCAN can give a metal moments that are too large, or that the real one lacks, and can choose the wrong order."], "caution": "The crystal's structure or ground state is in some doubt; see the notes after the results.", "structure": {"cell": {"a": 6.417, "b": 9.005, "c": 9.313, "alpha": 83.87, "beta": 80.85, "gamma": 88.02}, "sites": [["Sr", "1a", 0, 0, 0], ["Sr", "1a", 0.0079, 0.5265, 0.4703], ["Sr", "1a", 0.0705, 0.8985, 0.4165], ["Sr", "1a", 0.2266, 0.4798, 0.8479], ["Sr", "1a", 0.2604, 0.2518, 0.2458], ["Sr", "1a", 0.3564, 0.9056, 0.7235], ["Sr", "1a", 0.4639, 0.7052, 0.127], ["Sr", "1a", 0.5267, 0.2759, 0.5949], ["Sr", "1a", 0.6126, 0.9796, 0.3387], ["Sr", "1a", 0.7411, 0.3376, 0.8705], ["Sr", "1a", 0.7667, 0.3693, 0.2361], ["Sr", "1a", 0.8331, 0.7416, 0.7709], ["Mn", "1a", 0.0573, 0.1656, 0.5848], ["Mn", "1a", 0.4894, 0.0596, 0.0227], ["Mn", "1a", 0.5033, 0.6283, 0.5507], ["Mn", "1a", 0.9827, 0.6533, 0.0897], ["N", "1a", 0.0757, 0.3229, 0.6677], ["N", "1a", 0.1247, 0.5165, 0.1843], ["N", "1a", 0.1483, 0.7423, 0.9463], ["N", "1a", 0.2353, 0.6908, 0.5924], ["N", "1a", 0.3126, 0.1074, 0.4931], ["N", "1a", 0.3179, 0.9773, 0.1759], ["N", "1a", 0.361, 0.192, 0.9203], ["N", "1a", 0.5287, 0.5154, 0.4095], ["N", "1a", 0.58, 0.5184, 0.7035], ["N", "1a", 0.6027, 0.9222, 0.9285], ["N", "1a", 0.6729, 0.1575, 0.1023], ["N", "1a", 0.6773, 0.7751, 0.5307], ["N", "1a", 0.8033, 0.5568, 0.0105], ["N", "1a", 0.8655, 0.7803, 0.1954], ["N", "1a", 0.9076, 0.2005, 0.4338], ["N", "1a", 0.9765, 0.016, 0.6976]], "relaxed_in": "r²SCAN", "starting_structure": "a guess, made by putting other elements into a known structure and scaling its cell"}, "ground_state": {"method": "r²SCAN", "program": "dft", "energy_above_hull_meV_per_atom": 84, "magnetic_order": "ferromagnetic", "kind_of_order_is_decided_in_this_method": false}, "notes_on_the_results": {"notes": ["It was stopped before it finished.", "The remaining notes are on the crystal's structure and ground state.", "The crystal's relaxation began in space group Pmn2_1 with 16 atoms in the primitive cell, and didn't keep that symmetry.", "The magnetic order is undecided, since an order that lay near or below parallel spins in rougher runs has no final run on this structure.", "The ground state's bands, in r²SCAN, touch or overlap only slightly, and that functional can close a real gap."]}, "run_times": {"this_calculation": ["r²SCAN+U single point, 8 runs (64 atoms, spin-polarised): from 47 s (12 k-points) to 8.7 min (4×4×4 k-mesh) on 16 vCPUs, summing to 21 min.", "r²SCAN+U search for the lowest filling of the orbitals (64 atoms, 4 k-points, spin-polarised, light settings): 10 min on 16 vCPUs (Intel Xeon).", "r²SCAN+U relaxation (64 atoms, 36 k-points, spin-polarised, 21 steps): 22 min on 16 vCPUs (Intel Xeon).", "PBEsol+U single point, 8 runs (spin-polarised): from 32 s (64 atoms, 12 k-points) to 7.5 min (64 atoms, 96 k-points) on 16 vCPUs, summing to 20 min.", "PBEsol+U search for the lowest filling of the orbitals (64 atoms, 4 k-points, spin-polarised, light settings): 10 min on 16 vCPUs (Intel Xeon).", "PBEsol+U relaxation (64 atoms, 36 k-points, spin-polarised, 11 steps): 5.5 min on 16 vCPUs (AMD EPYC).", "PBEsol+U single point with band energies, 3 runs (32 atoms, 192 k-points, spin-polarised): from 5.0 min (bands at 30 k-points) to 6.6 min (bands at 251 k-points) on 16 vCPUs (Intel Xeon), summing to 17 min.", "PBEsol+U DFPT Γ-point phonons, permittivity and Born charges with their ground state, unfinished (32 atoms, 72 k-points, spin-polarised): 20 h on 16 vCPUs (Intel Xeon).", "Together these used 348 vCPU-hours."]}}